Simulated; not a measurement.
{"series": "Adsorption of compounds of W on bare amorphous InGaZnO₄", "what_changes": "the ligands", "about": "These values are gathered from the members' own records, and the series may have further members that aren't given here. A pair of members is compared in the methods that have both. The methods disagree on it if two put it in opposite orders, each by more than any stated margin, and it's otherwise too close to tell if one is within that margin. Signs are counted likewise. A percentage is null where the mean size is within the margin. Agreement between methods doesn't show that they're right.", "quantities": [{"quantity": "adsorption energy, in eV", "methods_and_checks": ["Plane-wave PAW DFT, with one adsorbate in a periodic slab's cell. A learned potential proposed the poses, r²SCAN+rVV10 relaxed the best, and the other functionals took its lowest structure, which they relaxed again on metals and left as it was elsewhere, so another form may be lower in them. Each value is for the lowest structure found in which the adsorbate stays whole, counted from the clean slab and the free adsorbate, and is negative for binding. A member that reacted in every start, or in effect in its lowest structure, is missing. Reactions weren't searched for and no barrier was calculated, so a member with no remark on a lower product may be only metastable too. Members can also differ in their cell, as each one's coverage shows, and unlike surfaces in their slab's thickness and in how fully they're ended."], "members": [{"member": "WCl5", "note": "0.9 per nm²; W bonded to the surface's O at 1.79 Å, with 1 W–Cl bond much stretched, with 1 Ga–O bond of the slab opened; its class is unchecked against measurements; its own record has a doubt", "r²SCAN+rVV10": -3.96, "rev-vdW-DF2": -3.4, "RPBE-D3": -3.37, "HSE06-D3": -4.14, "ωB97M-V": -4.09}, {"member": "WF6", "note": "0.9 per nm²; W bonded to the surface's O at 1.79 Å, with 1 W–F bond much stretched, with 1 Ga–O bond of the slab opened; its class is unchecked against measurements; its own record has a doubt", "r²SCAN+rVV10": -2.56, "rev-vdW-DF2": -1.88, "RPBE-D3": -1.5, "HSE06-D3": -2.41, "ωB97M-V": -2.58}, {"member": "W(CO)6", "note": "0.9 per nm²; W bonded to the surface's Ga at 2.72 Å, with 1 Ga–O bond of the slab opened, reaching below the outermost atoms; its class is unchecked against measurements", "r²SCAN+rVV10": -1.41, "rev-vdW-DF2": -0.88, "RPBE-D3": -0.64, "HSE06-D3": -1.44, "ωB97M-V": -1.43}], "agreement": {"margin": 0.05, "all methods": {"on_each_member's_sign": {"agree": 3, "disagree": 0}, "on_each_pair's_order": {"agree": 3, "disagree": 0}}, "rev-vdW-DF2 against r²SCAN+rVV10": {"on_each_member's_sign": {"agree": 3, "disagree": 0}, "on_each_pair's_order": {"agree": 3, "disagree": 0}, "mean_difference": 0.59, "mean_absolute_difference_as_percent_of_the_mean_size": 22.3, "mean_absolute_difference_in_changes_between_members_as_percent_of_their_mean_size": 5.9}, "RPBE-D3 against r²SCAN+rVV10": {"on_each_member's_sign": {"agree": 3, "disagree": 0}, "on_each_pair's_order": {"agree": 3, "disagree": 0}, "mean_difference": 0.807, "mean_absolute_difference_as_percent_of_the_mean_size": 30.5, "mean_absolute_difference_in_changes_between_members_as_percent_of_their_mean_size": 18.4}, "HSE06-D3 against r²SCAN+rVV10": {"on_each_member's_sign": {"agree": 3, "disagree": 0}, "on_each_pair's_order": {"agree": 3, "disagree": 0}, "mean_difference": -0.02, "mean_absolute_difference_as_percent_of_the_mean_size": 4.5, "mean_absolute_difference_in_changes_between_members_as_percent_of_their_mean_size": 12.9}, "ωB97M-V against r²SCAN+rVV10": {"on_each_member's_sign": {"agree": 3, "disagree": 0}, "on_each_pair's_order": {"agree": 3, "disagree": 0}, "mean_difference": -0.0567, "mean_absolute_difference_as_percent_of_the_mean_size": 2.1, "mean_absolute_difference_in_changes_between_members_as_percent_of_their_mean_size": 4.3}}}]}